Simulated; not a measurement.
{"film": "amorphous InGaZnO₄", "defect": "an oxygen vacancy", "series": "Oxygen vacancies in amorphous InGaZnO₄, from site to site", "method": "Plane-wave PAW DFT in our DFT code, at the one k-point (¼, ¼, ¼) and at the film's own fixed lattice. r²SCAN found the structures, with the middle of a smooth cutoff at 330 eV in the searches and then at 540 eV. HSE06, DD-PBE0 and HISS are single points at those structures, at 510 eV. DD-PBE0 has 1/ε∞ = 0.276 of exact exchange, by the film's calculated ε∞, and HISS is a double range-separated hybrid. An even number of electrons was relaxed without spin, and then tested for a lower magnetic state in r²SCAN, but in the hybrids only at saddles with a narrow gap. \"HSE06, relaxed\" is no single point, but has each structure converged again in HSE06. At each charge DFT relaxed starting structures about the site, and for a full shell that stayed there a learned potential proposed more. The lowest form at the site was taken, which needn't be the lowest in the cell. Where hops were searched, it then settled, step by step, into any lower minimum that it reaches with its electrons kept, either over less than 0.2 eV or, if that minimum is no hop away, by a way no higher than its lowest hop. Values are for the settled form unless they say otherwise. A vacancy lies at that O site of the perfect film which is left over when all O are matched to those by the least movement, so it can move while trapped electrons stay on some of the same metals. An ionised one often settles at another site, and its main level then includes that move. Annealing, which wasn't done, would let an ionised one find lower sites and the glass close up further about it, and so raise its levels. A hop moves an O or H by over 1.5 Å to another site, or changes what an H is bonded to. It keeps any trapped electrons at every minimum and saddle on its way, and in r²SCAN has a barrier back of at least 0.15 eV. Its barrier is r²SCAN's highest saddle over the start, with no zero-point energy or correction for images. Where it has several, those within 0.1 eV of that one were tested too, and some lower ones, as where its prefactor is large. Its rate adds the waiting time over any of them that lengthens the wait by a quarter or more in some method. An untested one may still be the slowest. A rate is along that one way, and counts no time in any minimum but the start. A hop's end may fall further. A single hop may be undone, so these aren't the activation energies of diffusion. Climbing-image nudged elastic bands (NEBs) ran towards the likeliest neighbouring minima. A saddle was sought at each hump, and any that converged was relaxed down both sides, until saddles, or NEBs with no hump, joined the two ends, or a few rounds had run. The lowest hops found are given, with each sort of end in turn. Rates are from harmonic transition-state theory with quantum modes and no thermal expansion, times Skodje and Truhlar's tunnelling factor for a parabolic barrier. A prefactor is one saddle's rate divided by exp(−barrier/kT), so it includes the zero-point energy, which the barrier leaves out. Every method's rate has r²SCAN's prefactor, in which any other mode within 15 cm⁻¹ of zero counts as 15. The modes are the whole cell's, at the lower cutoff. Structures and charges are r²SCAN's. In, Ga and Zn count as bonded to O within 2.65, 2.35 and 2.5 Å, and to H within 2.45, 2.2 and 2.25. A bond to O is broken or made if it passes that by 0.15 Å on both sides. Coordinates are in Å from the O, the vacant site, the H or the middle of two H.", "film's_making": "The film is modelled by 8 cubic, periodic and stoichiometric cells of 168 atoms, with no surface and no hydrogen of their own. A learned potential cooled each from a melt, at 10 K/ps from 1,900 to 700 K, at no pressure. r²SCAN relaxed the cells to zero pressure, though a cube keeps a shear stress of about 1 GPa, and aged them: it put a vacancy (neutral, and +2) or a proton at each O, or a hydride beside each metal atom, relaxed, undid that and relaxed again, and kept any form that was over 0.04 eV lower with no O–O or metal–metal bond. A wider search can still find lower ones. A sputtered or ALD film isn't made so, and its structure may differ.", "known_errors": "At 34 sites r²SCAN's search was repeated with twice the effort and another seed. Of their 50 lowest barriers, 37 stayed within 0.05 eV. The rest moved by a median of 24%, and three several-fold, mostly as the defect began in another form. At the full cutoff and with opposite finite differences, 12 hops' r²SCAN prefactors moved by 0.08 of a decade (root mean square; 20%), but the harmonic approximation itself wasn't tested. Converged again in cells eight times as large, in r²SCAN at the lower cutoff, 61 barriers moved by 0.10 eV (root mean square; 12% of their mean), and most where the defect rearranges the film widely. Nine more had saddles whose filled level lay over r²SCAN's conduction edge or within 0.3 eV of it, and at least four of those ionised. Even with their electrons kept at the defect, the nine fell by 25% on average (17% in HSE06 at those structures), and two by over 75%. At the same structures, 31 r²SCAN barriers differed in VASP by 0.05 eV (root mean square; 6%). Against the RPA at the same structures, 36 barriers of defects with H were on average 12% lower in r²SCAN, and 7 to 8% in HSE06 and DD-PBE0, while HISS's scattered by 12%. For 24 of bare vacancies, the root mean square difference was 5% in HSE06 and DD-PBE0, 10% in r²SCAN and 14% in HISS. ", "lab_check": "We found no measured barrier or rate that is known to be this defect's, so these values are unchecked. Models of films' anneals and transistors' drift that were built on like calculations have missed their tests against measurements.", "cell": {"atoms": "In24 Ga24 Zn24 O96", "side_Å": 12.93, "film's_density_g/cm³": 5.84}, "site": "cell 1, site 81 (InGa2), an O that was chosen at random, apart from its cell's others", "charges": [{"charge": "+2", "start": {"vacant_O_site_in_the_perfect_film": {"its_metals_(and_how_many_O_each_has)": "Ga at 1.89 Å (5 O), Ga at 1.89 Å (5 O), In at 2.20 Å (6 O)", "Bader_charge_e": -1.3, "electron's_potential_energy_over_the_mean_at_O_eV": 0.07}}, "search": "13 relaxations at neighbouring places, 21 NEBs and 22 saddles", "hops": [{"hop": "the vacancy moves", "saddles_on_the_way": 1, "film's_change": {"furthest_move": "O by 1.83 Å", "move_over_0.5_Å": "3 O", "bonds_broken": "2 In–O", "bonds_made": "2 In–O"}, "saddle": {"its_unstable_mode_moves_most": "O", "moving_O's_metals": "Ga at 1.80 Å (4 O), Ga at 1.81 Å (4 O)", "atoms_within_3.5_Å_of_the_moving_O_xyz": "O 0.00 0.00 0.00; Ga -0.78 -1.54 0.52; Ga -0.10 0.98 -1.52; O 0.28 -2.06 1.99; Zn 1.59 -0.66 2.35; O 0.72 2.61 -1.26; O -2.59 -1.29 0.89; O 1.05 0.43 -2.84; O -1.83 1.45 -2.01; O 3.00 -0.50 1.03; In 2.86 -1.11 -1.10; O -0.94 -3.12 -0.42; In 0.17 3.27 0.63; O -1.30 2.31 2.22", "imaginary_wavenumber_cm⁻¹": 56}, "end": {"metals_about_the_emptied_site": "In2Ga2"}, "end_over_the_start_eV": {"r²SCAN": 0.09, "HSE06": 0.09, "DD-PBE0": 0.09, "HISS": 0.1, "HSE06, relaxed": 0.09}, "barrier_eV": {"r²SCAN": 0.29, "HSE06": 0.28, "DD-PBE0": 0.28, "HISS": 0.28, "HSE06, relaxed": 0.26}, "barrier's_range_across_methods": {"eV": 0.03, "percent_of_their_mean": 10}, "zero-point_change_eV": 0.01, "rates": {"100 °C": {"prefactor_THz": 4.1, "log10_of_the_rate_per_second": {"r²SCAN": 8.7, "HSE06": 8.9, "DD-PBE0": 8.9, "HISS": 8.8, "HSE06, relaxed": 9.1}, "range_in_decades": 0.4}, "250 °C": {"prefactor_THz": 4.6, "log10_of_the_rate_per_second": {"r²SCAN": 9.9, "HSE06": 10.0, "DD-PBE0": 10.0, "HISS": 9.9, "HSE06, relaxed": 10.1}, "range_in_decades": 0.3}, "400 °C": {"prefactor_THz": 4.8, "log10_of_the_rate_per_second": {"r²SCAN": 10.5, "HSE06": 10.6, "DD-PBE0": 10.6, "HISS": 10.6, "HSE06, relaxed": 10.7}, "range_in_decades": 0.2}}}, {"hop": "the vacancy moves", "saddles_on_the_way": 1, "film's_change": {"furthest_move": "O by 1.87 Å", "move_over_0.5_Å": "3 O", "bonds_broken": "2 In–O, 1 Ga–O and 2 Zn–O", "bonds_made": "2 In–O and 2 Ga–O"}, "saddle": {"its_unstable_mode_moves_most": "O", "moving_O's_metals": "Zn at 1.89 Å (4 O), In at 2.05 Å (6 O)", "atoms_within_3.5_Å_of_the_moving_O_xyz": "O 0.00 0.00 0.00; Zn -0.04 -0.32 1.86; In 1.09 -0.78 -1.54; Ga -2.46 -1.07 0.20; O -1.45 -1.70 1.65; O -2.68 0.76 -0.25; Ga -1.76 1.30 -1.78; O 1.98 1.24 -1.62; O -0.54 0.46 -2.89; In 2.28 2.06 0.31; O 0.43 -2.95 -0.94; O 2.89 -1.62 -0.48; O 1.54 -1.39 2.63; Zn -0.34 -3.20 0.95; O -0.81 2.87 -1.62; O -0.56 0.88 3.30; O 0.50 3.19 1.30", "imaginary_wavenumber_cm⁻¹": 142}, "end": {"metals_about_the_emptied_site": "In2GaZn"}, "end_over_the_start_eV": {"r²SCAN": 0.79, "HSE06": 0.86, "DD-PBE0": 0.89, "HISS": 0.99, "HSE06, relaxed": 0.83}, "barrier_eV": {"r²SCAN": 0.97, "HSE06": 1.06, "DD-PBE0": 1.08, "HISS": 1.16, "HSE06, relaxed": 1.06}, "barrier's_range_across_methods": {"eV": 0.19, "percent_of_their_mean": 18}, "zero-point_change_eV": -0.03, "rates": {"100 °C": {"prefactor_THz": 16.0, "log10_of_the_rate_per_second": {"r²SCAN": 0.1, "HSE06": -1.1, "DD-PBE0": -1.4, "HISS": -2.5, "HSE06, relaxed": -1.1}, "range_in_decades": 2.6}, "250 °C": {"prefactor_THz": 15.0, "log10_of_the_rate_per_second": {"r²SCAN": 3.8, "HSE06": 3.0, "DD-PBE0": 2.7, "HISS": 2.0, "HSE06, relaxed": 2.9}, "range_in_decades": 1.9}, "400 °C": {"prefactor_THz": 14.0, "log10_of_the_rate_per_second": {"r²SCAN": 5.9, "HSE06": 5.2, "DD-PBE0": 5.0, "HISS": 4.5, "HSE06, relaxed": 5.2}, "range_in_decades": 1.4}}}, {"hop": "the vacancy moves", "saddles_on_the_way": 1, "film's_change": {"furthest_move": "O by 2.66 Å", "move_over_0.5_Å": "5 O and 1 Ga", "bonds_broken": "2 In–O, 1 Ga–O and 1 Zn–O", "bonds_made": "3 In–O and 1 Ga–O"}, "saddle": {"its_unstable_mode_moves_most": "O", "moving_O's_metals": "Ga at 1.76 Å (4 O), Zn at 1.90 Å (5 O)", "atoms_within_3.5_Å_of_the_moving_O_xyz": "O 0.00 0.00 0.00; Ga -0.35 0.77 1.54; Zn 0.96 -1.33 -0.97; O 0.17 -0.60 -2.65; O 2.53 -1.07 0.22; O -2.51 0.74 -0.87; O -2.13 0.50 1.92; O -0.41 2.67 1.22; O 0.76 0.04 2.89; Ga 0.27 3.00 -0.51; O 1.57 2.16 -1.51; Ga -3.12 -0.36 0.55; In -1.85 -0.18 -2.68; Zn 0.65 1.32 -2.96; Zn 1.93 -1.47 2.29; O -2.46 -2.05 1.05; Ga -0.97 -2.69 1.81; In 3.26 0.91 -0.25", "imaginary_wavenumber_cm⁻¹": 136}, "end": {"metals_about_the_emptied_site": "Ga2Zn2"}, "end_over_the_start_eV": {"r²SCAN": 0.1, "HSE06": 0.06, "DD-PBE0": 0.05, "HISS": 0.0, "HSE06, relaxed": 0.06}, "barrier_eV": {"r²SCAN": 1.25, "HSE06": 1.34, "DD-PBE0": 1.35, "HISS": 1.43, "HSE06, relaxed": 1.33}, "barrier's_range_across_methods": {"eV": 0.17, "percent_of_their_mean": 13}, "zero-point_change_eV": -0.03, "rates": {"100 °C": {"prefactor_THz": 41.0, "log10_of_the_rate_per_second": {"r²SCAN": -3.3, "HSE06": -4.4, "DD-PBE0": -4.6, "HISS": -5.6, "HSE06, relaxed": -4.4}, "range_in_decades": 2.3}, "250 °C": {"prefactor_THz": 40.0, "log10_of_the_rate_per_second": {"r²SCAN": 1.5, "HSE06": 0.7, "DD-PBE0": 0.6, "HISS": -0.1, "HSE06, relaxed": 0.8}, "range_in_decades": 1.7}, "400 °C": {"prefactor_THz": 40.0, "log10_of_the_rate_per_second": {"r²SCAN": 4.2, "HSE06": 3.6, "DD-PBE0": 3.5, "HISS": 2.9, "HSE06, relaxed": 3.6}, "range_in_decades": 1.3}}}]}, {"charge": "0", "start": {"vacant_O_site_in_the_perfect_film": {"its_metals_(and_how_many_O_each_has)": "Ga at 1.89 Å (5 O), Ga at 1.89 Å (5 O), In at 2.20 Å (6 O)", "Bader_charge_e": -1.3, "electron's_potential_energy_over_the_mean_at_O_eV": 0.07}, "trapped_electrons": {"of_the_highest_filled_level": "Ga with 3 O has 20% (and gains 0.70 e), Ga with 4 O has 14% (and gains 0.50 e)", "closest_of_those_metals": "Ga–Ga at 2.51 Å, against 2.99 in the perfect film"}}, "search": "14 relaxations at neighbouring places, 11 NEBs and 17 saddles", "ionising": "It can give electrons to the conduction band. In r²SCAN the lowest such way found has its top 0.14 eV over the start. That is only an upper bound, and has no rate, since the band lies well over its true edge at this k-point.", "hops": "None with a converged saddle and its electrons trapped all the way was found within about 3.5 eV, which doesn't show that there is none."}], "note_on_the_runs": "A run of rough relaxations has up to four, with the time of all and the steps of the longest.", "run_times": ["rough r²SCAN relaxations of a search, in our DFT code, 8 runs (167 atoms): 79 to 291 s each on 8 vCPUs (AMD EPYC, Intel Xeon).", "rough r²SCAN bands, with their saddles and descents, in our DFT code, 28 runs (167 atoms): 193 to 1,419 s each on 8 vCPUs (AMD EPYC, Intel Xeon).", "rough r²SCAN bands, with their saddles and descents, in our DFT code, 4 runs (167 atoms): 17 to 53 s each on one H200.", "r²SCAN saddle search and single point, in our DFT code, 4 runs (167 atoms): 184 to 290 s each on 8 vCPUs (AMD EPYC).", "single points in HSE06, DD-PBE0, HISS, with the search for lower states, in our DFT code, 6 runs (167 atoms): 37 to 79 s each on one H200.", "HSE06 saddle search and single point, in our DFT code, 3 runs (167 atoms): 27 to 32 s each on one H200.", "r²SCAN relaxation and single point, in our DFT code, 3 runs (167 atoms): 158 to 253 s each on 8 vCPUs (AMD EPYC).", "HSE06 relaxation and single point, in our DFT code, 3 runs (167 atoms): 20 to 23 s each on one H200.", "the whole cell's rough r²SCAN force constants, by finite differences, in our DFT code, 4 runs (167 atoms): 157 to 168 s each on one H200."]}